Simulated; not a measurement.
{"formula": "Sr2MnN3", "space_group": "P-1", "property": "magnetocrystalline anisotropy and orbital moments", "method": {"name": "r²SCAN with spin–orbit coupling, in the projected form, by second variation", "program": "dft", "known_error": "Our tests hardly cover such a crystal, and so don't give its error. r²SCAN has no unique form for spins that can tilt. On 60 random magnets with small cells, in the DFT code but with older PAW data and coarser k-meshes, the spin–orbit part in its multicollinear form, which we trust less, differed from the projected form's by a median of 21%, and had the other sign for 6. In the projected form, second variation came within 10% of self-consistent runs for 56 of the 58 of those that had both."}, "notes": ["The anisotropy is for 0 K, and includes the dipolar energy. We haven't tested the orbital moments against measurements.", "The remaining notes are on the crystal's structure and ground state.", "r²SCAN can choose the wrong magnetic order, or give one to a crystal that really has none."], "caution": "Some of these results are doubtful; see the notes after them.", "values": {"anisotropy_constant_MJ_per_m3": 0.02, "anisotropy_energy_meV_per_magnetic_atom": 0.011, "easy_axis": "[1 0.63 0.37]", "hard_axis": "[−0.98 0.20 1]", "direction_is_clear_of_the_known_error": false, "orbital_moments_μB": {"spins along [1 0.63 0.37]": {"Mn": -0.01}, "spins along [−0.58 1 −0.39]": {"Mn": -0.011}}}, "structure": {"cell": {"a": 5.662, "b": 5.952, "c": 6.641, "alpha": 73.13, "beta": 68.42, "gamma": 64.2}, "sites": [["Sr", "2i", 0.0807, 0.1885, 0.1619], ["Sr", "2i", 0.3418, 0.5566, 0.301], ["Mn", "2i", 0.3632, 0.0587, 0.6805], ["N", "2i", 0.1488, 0.3604, 0.7368], ["N", "2i", 0.3054, 0.9285, 0.4904], ["N", "2i", 0.3846, 0.8373, 0.9109]], "relaxed_in": "r²SCAN", "starting_structure": "a guess, made by putting other elements into another crystal's structure, and relaxing or resizing it with learned potentials"}, "ground_state": {"method": "r²SCAN", "program": "dft", "energy_above_hull_meV_per_atom": 0, "magnetic_order": "antiferromagnetic"}, "notes_on_the_results": {"notes": ["In the calculated order, spins are opposed in all of the Mn–Mn pairs at 2.44 Å. The real crystal's pattern can be another.", "These values may be far off, even in sign, since it is an insulator whose Mn has 2 of one spin's d orbitals, and none of the other's, over 80% full.", "Spin–orbit coupling is added to the collinear state by second variation. In r²SCAN the spin moments within atomic spheres are Mn ±1.15 μB. Without spin–orbit coupling, and on a rough k-mesh, the gap is about 0.6 eV.", "The easiest direction comes out as [1 0.63 0.37]. Spins along [−0.58 1 −0.39] cost 0.0115 meV per magnetic atom more, and along [−0.98 0.20 1], the hardest, 0.0290. The barrier between the first two is K = 0.0199 MJ/m³, to within about 0.0058 from the k-points and their smearing. K is less than semilocal functionals usually miss by in an insulator, so which direction is easier isn't settled.", "In meV per magnetic atom, the energy along [−0.58 1 −0.39] less that along [1 0.63 0.37] is made of +0.0123 from spin–orbit coupling in second variation and −0.0008 from the dipolar fields between the atoms (without a sample's shape). Half the change in each element's spin–orbit energy is Sr +0.0002, Mn +0.0110, N +0.0010. That splits what two elements cause together equally between them, and would add up to the first part if second order were exact.", "Orbital moments are means over a site's atoms, projected on orthogonalised (Löwdin) atomic orbitals, in second variation, and positive where parallel to the atom's spin.", "The dipolar part is summed over the spin density of the run without spin–orbit coupling. It leaves out each atom's field on itself, taking an atom to be all the points that lie nearest to it. With touching spheres as the atoms, it would be +0.0013 meV per magnetic atom, in place of −0.0008.", "In its projected form, r²SCAN sees the spin density only along the direction that is being tested, so a tilt of the spins away from that direction has no exchange field.", "The finest k-mesh has 800 points, with a smearing of 0.05 eV. The directions are compared by their free energies at that smearing. The PAW data and the cutoff, of 561 eV, are the defaults of the DFT code.", "The remaining notes are on the crystal's structure and ground state.", "Without a U, the gap in r²SCAN of a compound with moments on an open d shell can be several times too narrow."]}, "run_times": {"this_property": ["r²SCAN single point (12 atoms, 100 k-points, spin-polarised): 2.0 min on 4 vCPUs (Intel Xeon).", "NumPy and SciPy, dipolar sum over the spin density: 26 s on 4 vCPUs (Intel Xeon).", "r²SCAN single point with force-theorem magnetic anisotropy, continued from the converged state (12 atoms, 100 k-points, 800-point k-mesh for the non-self-consistent bands, spin-polarised): 24 min on 4 vCPUs (Intel Xeon).", "Together these used 1.8 vCPU-hours."]}}